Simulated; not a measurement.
{"title": "The binding of Ti–Ti pairs in RuAl", "host": {"structure": "CsCl type", "space_group": "Pm-3m (221)", "sites_in_the_supercell": 108, "its_shortest_side_Å": 12.7}, "method": "Plane-wave PAW DFT in VASP 6.6.1, at 0 K and with no zero-point energy, in one periodic supercell of the ideal crystal. The learned potential PET-MAD proposed starts, and r²SCAN relaxed them. PBEsol and RPBE are single points on those structures, scaled to each one's own volume, and might themselves prefer others. All three share r²SCAN's corrections for a denser k-mesh and for elastic images. Relaxations were at a fixed lattice, at 420 eV on a 2×2×2 Γ-centred mesh. The pairs' began shaken, and any symmetry that they nearly ended with was then made exact. The guests' values are from final single points at 500 eV, on a 4×4×4 Γ-centred mesh, with Gaussian smearing of 0.2 eV extrapolated to none. The denser mesh is 5×5×5 Γ-centred, with r²SCAN's density held, so VASP warns of its stress and forces, which aren't used. The potential relaxed 15 placings of the pair, and r²SCAN 3 of those: the nearest few, and the potential's lowest. So a lower form, or a bound one further apart, can have been missed. Sites are compared without the correction for images, in the limit where the host is rich in Ru, and another composition can favour another site. Alone, Ti was first relaxed without spin, and then given a starting moment in the final point. No lone moment over 0.15 μB lasted, and the pairs ran without spin. A run with spin began with a few cycles of PBEsol+U, which aren't meant to converge, so that its moments started full. No value has a U.", "definitions": "A binding energy is the total energy of the two lone guests' cells, less that of the pair's cell and the perfect one, so it's positive where they attract. It's corrected for each cell's elastic energy with its periodic images, by point dipoles in an anisotropic continuum, from r²SCAN's stresses and stiffness in all three methods. Each guest is on the site that r²SCAN found lowest for it alone, of those listed as tried, and may shift in a pair. Only the lowest place of each sort is given, and another, such as a second kind of void, can lie within 0.03 eV. The host lacks only the atoms that the guests replace. No further vacancy, antisite or third guest takes part, and nothing precipitates, though any of those may lie far lower. Spins are collinear, with no spin–orbit coupling. A relaxation volume is that by which the free crystal would swell, and a moment is that in the atom's own sphere. A guest's neighbours are the host's atoms up to 0.35 Å beyond its nearest. A lone guest's offset of under 0.1 Å from its site may only be left from a shaken start.", "lab_check": "Pairs in compounds haven't been checked against measurements.", "known_errors": "The cell's size is probably the largest error. Going from 108 to 256 atoms moved r²SCAN's binding energy of the closest pair by 0.004 eV (2%) for Al–Al in Cu and 0.005 (10%) for Cu–Cu in Al, but by 0.08 (48%) for Ti–O in Al, whose greatest fell by 0.06 (60%). So one of under about 0.1 eV may be the cell's, even where the methods agree. Relaxing at the coarser settings can leave 0.02 eV, which is 20% of a weak binding of 0.1 eV. In five cases, denser meshes moved r²SCAN's by up to 0.024 eV (at most 14% of a case's largest), and the other two methods', with the shared correction, by up to 0.04 (at most 42%). In two, a higher cutoff with harder datasets moved them by up to 0.008 eV (5%). Those tests moved a lone guest's relaxation volume by up to 1.3 Å³ (20%). A harder search with the same potential, from another seed, found no lower pair in 6 of 6 cases. All these tests were in Al or Cu, but for one of the self-consistent mesh in Mo. Halving the smearing moves a binding energy by 0.005 eV on average (5% of a weak one), and by up to 0.025. No second code has repeated these values.", "host's_volume_per_atom_Å³": {"r²SCAN": 13.27, "PBEsol": 13.19, "RPBE": 13.78}, "lone_guests_in_r²SCAN": {"Ti": {"site": "in place of Al", "other_sites_tried_eV_above_it": {"in place of Ru": 2.06}, "neighbours_Å": "8 Ru at 2.61", "off_its_site_Å": 0.0, "Bader_charge": 1.47, "moment_μB": 0.0, "relaxation_volume_Å³": 2.4, "principal_elastic_dipoles_eV": [3.4, 3.4, 3.4]}}, "pairs": [{"distance_Å": 3.06, "binding_energy_eV": {"r²SCAN": -0.102, "PBEsol": -0.089, "RPBE": -0.091}, "of_which_the_corrections_eV": {"for_images": 0.004, "to_the_densest_mesh": 0.004}, "r²SCAN": {"their_sites'_distance_Å": 2.98, "shared_neighbours": 4, "change_in_relaxation_volume_Å³": 0.1, "host's_largest_move_Å": 0.03, "first Ti": {"neighbours_Å": "4 Ru at 2.59, 4 Ru at 2.62", "off_its_site_Å": 0.04, "Bader_charge": 1.46}, "second Ti": {"neighbours_Å": "4 Ru at 2.59, 4 Ru at 2.62", "off_its_site_Å": 0.04, "Bader_charge": 1.46}}}, {"distance_Å": 4.24, "binding_energy_eV": {"r²SCAN": -0.033, "PBEsol": -0.031, "RPBE": -0.03}, "of_which_the_corrections_eV": {"for_images": 0.004, "to_the_densest_mesh": 0.008}, "r²SCAN": {"their_sites'_distance_Å": 4.22, "shared_neighbours": 2, "change_in_relaxation_volume_Å³": 0.1, "host's_largest_move_Å": 0.03, "first Ti": {"neighbours_Å": "2 Ru at 2.60, 6 Ru at 2.61", "off_its_site_Å": 0.01, "Bader_charge": 1.46}, "second Ti": {"neighbours_Å": "2 Ru at 2.60, 6 Ru at 2.61", "off_its_site_Å": 0.01, "Bader_charge": 1.46}}}, {"distance_Å": 5.2, "binding_energy_eV": {"r²SCAN": -0.038, "PBEsol": -0.033, "RPBE": -0.037}, "of_which_the_corrections_eV": {"for_images": 0.004, "to_the_densest_mesh": 0.003}, "r²SCAN": {"their_sites'_distance_Å": 5.17, "shared_neighbours": 1, "change_in_relaxation_volume_Å³": 0.0, "host's_largest_move_Å": 0.02, "first Ti": {"neighbours_Å": "1 Ru at 2.59, 4 Ru at 2.60, 3 Ru at 2.61", "off_its_site_Å": 0.02, "Bader_charge": 1.46}, "second Ti": {"neighbours_Å": "1 Ru at 2.59, 4 Ru at 2.60, 3 Ru at 2.61", "off_its_site_Å": 0.02, "Bader_charge": 1.46}}}], "greatest_binding_energy_of_these_eV": {"r²SCAN": -0.033, "PBEsol": -0.031, "RPBE": -0.03}, "the_methods'_agreement": {"the_closest_form": "repels in r²SCAN, PBEsol and RPBE", "each_method's_lowest_form": "repels in r²SCAN, PBEsol and RPBE", "methods_that_prefer_another_form_than_r²SCAN's_by_over_0.02_eV": "none"}, "atoms_near_r²SCAN's_lowest_pair_Å": "Ti 0.00 0.00 0.00; Ti -3.00 3.00 0.00; Ru 1.50 -1.50 -1.51; Ru 1.50 -1.50 1.51; Ru -4.50 4.50 -1.51; Ru -4.50 4.50 1.51; Ru -1.51 -1.50 -1.51; Ru -1.51 -1.50 1.51; Ru 1.50 1.51 -1.51; Ru 1.50 1.51 1.51; Ru -4.49 1.49 -1.51; Ru -4.49 1.49 1.51; Ru -1.49 4.49 -1.51; Ru -1.49 4.49 1.51; Ru -1.50 1.50 1.52; Ru -1.50 1.50 -1.52; Al -0.01 -2.97 0.00; Al 2.97 0.01 0.00; Al -5.97 2.99 0.00; Al -2.99 5.97 0.00; Al -2.99 0.01 0.00; Al -0.01 2.99 0.00; Al 0.00 0.00 2.99; Al -3.00 3.00 -2.99; Al -3.00 3.00 2.99; Al 0.00 0.00 -2.99", "run_times": ["a reference's energy against its size, by r²SCAN in VASP, 3 runs (2 to 4 atoms): 88 to 187 s each on 32 vCPUs (AMD EPYC).", "a reference's energy against its size, by PBEsol in VASP (2 atoms): 73 s on 32 vCPUs (AMD EPYC).", "a reference's energy against its size, by RPBE in VASP (2 atoms): 58 s on 32 vCPUs (Intel Xeon).", "a relaxation by r²SCAN at the quick settings, in VASP, 6 runs (108 atoms): 2,213 to 4,316 s each on 32 vCPUs (AMD EPYC, Intel Xeon).", "the strained host, for its stiffness, by r²SCAN in VASP, 6 runs (2 atoms): 704 to 907 s each on 32 vCPUs (AMD EPYC, Intel Xeon).", "tests of the perfect cell for a distortion and a moment, by r²SCAN in VASP (108 atoms): 12,940 s on 32 vCPUs (AMD EPYC).", "a single point by r²SCAN at the final settings, and on a denser mesh with its density held, in VASP, 6 runs (108 atoms): 2,471 to 11,395 s each on 32 vCPUs (AMD EPYC, Intel Xeon).", "a search with the learned potential PET-MAD, 3 runs: 24 to 62 s each on 8 vCPUs (AMD EPYC, Intel Xeon).", "a single point by PBEsol at the final settings, in VASP, 5 runs (108 atoms): 596 to 2,214 s each on 32 vCPUs (AMD EPYC, Intel Xeon).", "a single point by RPBE at the final settings, in VASP, 5 runs (108 atoms): 871 to 2,559 s each on 32 vCPUs (AMD EPYC, Intel Xeon)."]}